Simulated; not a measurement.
{"material": "P6/mmm LaGa₂(0001) on Pnma BiF₃(100)", "family": "metals on semiconductors and insulators", "design": {"substrate": "BiF3", "film": "LaGa2", "fit": 1}, "method": "One abrupt interface between two stoichiometric slabs in vacuum, at 0 K, with the film strained to the substrate. Indices are on the axes of each space group's standard setting. Each crystal was relaxed beforehand in r²SCAN+rVV10 in VASP. The learned potential PET-MAD ranked its faces and endings, and with D3 chose the arrangement, and but for magnetic metals and some other magnets set the film's thinning and inner displacements and each slab's far face, which DFT holds as they are. r²SCAN+rVV10 in our DFT code (PAW, 480 eV, dipole correction) relaxed up to 6 Å on each side of the interface, and the same atoms of each slab alone, for up to three pairs of endings. The values are those of the pair with the highest work of separation less the cost of its two cuts, which is the potential's less what the bare slabs gain in DFT. Band edges are those of the unstrained bulk crystals in HSE06, plus any spin–orbit shift, lined up by the atoms' potentials in each slab's middle, and followed to the interface along any field there. The spin–orbit shifts of BiF₃ are HSE06's own, on that build. They're how far the whole zone's edges move, against the mean potential, when the coupling is turned on.", "check_against_measurements": {"summary": "The barriers were compared with published measurements on 249 pairs, whatever face was measured and with a pair's two barriers related by its measured gap, and were 0.45 eV off for electrons and 0.53 for holes (root mean square), with the largest misses on wide gaps. Their differences between two substrates under one metal beat predicting none, though for electrons only narrowly without the gaps of over 5 eV, but those between two metals on one substrate didn't: they were 0.44 eV off against 0.38, though 70% of those measured at 0.2 eV or more had the right sign. The works were compared with those of 62 pairs, mostly from liquid drops on ceramics or glass and then raised by 28% (the median by which the solid metals' calculated surface energies exceed their liquids' measured surface tensions), and were 0.76 J/m² too high on average, most of all on nitrides, SiC and diamond, and their differences were worse than predicting none (1.04 against 0.54 J/m²). The dipole is unchecked. Where two metals' barriers were calculated to differ by 0.65 eV or more, the measured difference was typically a third of that, so a ranking of metals is the calculation's, and may not hold in real contacts. The 25 electron barriers that were calculated at 0.6 eV or less, with 1.5 eV or more for holes, were 0.5 eV too low on average. About a fifth of the library was added after this comparison: most of its magnets, ordered alloys and semimetals, every crystal of over 24 atoms, and those with Pr, Nd or a noble gas. Eleven electron barriers with those metals, seven of them Cr's, were then 0.77 eV off, or 0.43 without Cr on BN, which was 2.2 eV too low. Three more were stopped unfinished.", "properties": {"electron barrier": {"bar": "missed, with an error in a change of substrate of 0.63 eV, against a bar of 0.40 and 1.31 for predicting no change", "least_change_taken_as_resolved": "0.65 eV"}, "hole barrier": {"bar": "missed, with an error in a change of substrate of 0.80 eV, against a bar of 0.40 and 1.71 for predicting no change", "least_change_taken_as_resolved": "0.8 eV"}}, "failed": {"a barrier's change between two metals on one substrate": "an error of 0.44 eV, against a bar of 0.40 and 0.38 for predicting no change", "work of separation": "an error in a change of 1.04 J/m², against a bar of 0.45 and 0.54 for predicting no change"}}, "known_limit": "Against measurements of liquid metals on crystals with a gap, this method's works of separation did worse than predicting no change. They are those of ideal, clean faces, and can be many times the measured ones, above all on diamond, SiC and nitrides.", "warnings": ["Nothing tests how far the two crystals would react in time, or whether this interface could be grown. Other faces, endings or oxygen contents can give very different values."], "caution": "Some of these results are doubtful; see the notes after them.", "substrate": {"formula": "BiF3", "space_group": "Pnma", "lattice_lengths_A": [6.781, 7.146, 4.369], "face": "(100)", "cells_in_the_ending": 1, "outer_planes_before_relaxing": "BiF₂, F₂ at 1.1 Å, BiF₂ at 2.1 Å", "on_the_relaxed_bare_face": "each element's outermost atom lies at a depth of 0.0 Å for F and 0.5 Å for Bi", "hse06_gap_eV": 5.42, "r2scan_rvv10_gap_without_spin_orbit_coupling_eV": 5.67, "spin_orbit_coupling_included": true, "bare_ionisation_energy_eV": 8.37, "bare_electron_affinity_eV": 2.95}, "film": {"formula": "LaGa2", "space_group": "P6/mmm", "lattice_lengths_A": [4.283, 4.283, 4.457], "face": "(0001)", "cells_in_the_ending": 1, "outer_planes_before_relaxing": "La, Ga₂ at 2.2 Å", "on_the_relaxed_bare_face": "each element's outermost atom lies at a depth of 0.0 Å for La and 2.1 Å for Ga", "note": "The lattice lengths are the unstrained crystal's, and the bare levels the strained film's.", "bare_work_function_eV": 3.44}, "fit": "2 cells of LaGa₂(0001) on 1 of BiF₃(100), with [11-20] along [001], in 31.2 Å² and 66 atoms; the film is strained by +2.0% and −3.7% in the plane and +1.2% along its normal", "values": {"electron_barrier_eV": 0.93, "hole_barrier_eV": 4.48, "work_of_separation_J_per_m2": 3.44, "shortest_distance_across_A": 2.36, "interface_dipole_eV": -0.45}, "standard_errors": {}, "definitions": {"electron_barrier_eV": "The substrate's conduction edge less the Fermi level.", "hole_barrier_eV": "The Fermi level less the substrate's valence edge.", "work_of_separation_J_per_m2": "The energy to part the interface into two relaxed slabs, with the film still strained.", "shortest_distance_across_A": "The shortest distance between an atom of the substrate and one of the film.", "interface_dipole_eV": "How far joining raises the film's levels against the substrate's, from where a common vacuum level puts them."}, "search": ["the learned potential PET-MAD, with D3's dispersion, relaxed 32 placings of 4 pairs of endings, and has a work of separation of 3.40 J/m² for this one", "BiF₃ ends, before relaxing and in one cell of its face, in BiF₂, F₂ at 1.1 Å, BiF₂ at 2.1 Å", "LaGa₂ ends, before relaxing and in one cell of its face, in La, Ga₂ at 2.2 Å"], "other_endings": [], "bonding": "shortest distance across 2.36 Å (La–F, the film's atom first); contacts within 1.17 times their covalent radii and 0.7 Å of both atoms' shortest: La–F 25.6 per nm² at 2.36–2.56 Å", "structure": {"cell_A": [[4.369, 0.0, 0.0], [0.0, 7.146, 0.0], [0.0, 0.0, 46.08]], "symbols": "F F Bi F F Bi F F F F Bi F F Bi F F F F Bi F F Bi F F F F Bi F F Bi F F F F Bi F F Bi F F F F Bi F F Bi F F Ga Ga La Ga Ga La Ga Ga La Ga Ga La Ga Ga La Ga Ga La", "substrate_atoms": 48, "positions_from_the_learned_potential_A": [[2.8, 3.28, 6.9], [2.81, 0.3, 6.91], [2.0, 5.36, 7.38], [0.53, 1.8, 7.99], [4.03, 5.36, 8.13], [2.78, 1.79, 8.63], [1.82, 4.11, 9.14], [1.81, 6.61, 9.15], [3.98, 3.14, 10.37], [3.97, 0.44, 10.37], [0.25, 5.36, 10.68], [1.94, 1.79, 11.45], [2.5, 5.36, 11.59], [4.07, 1.79, 12.37], [0.43, 4.06, 12.59], [0.43, 6.66, 12.59], [2.61, 3.09, 13.76], [2.61, 0.49, 13.76], [1.89, 5.36, 13.99], [0.3, 1.79, 14.77], [4.07, 5.36, 14.97], [2.48, 1.79, 15.76], [1.76, 4.06, 15.98], [1.76, 6.66, 15.98], [3.94, 3.09, 17.15], [3.94, 0.49, 17.15], [0.3, 5.36, 17.38], [1.88, 1.79, 18.16], [2.48, 5.36, 18.36], [4.07, 1.79, 19.15], [0.43, 4.06, 19.37], [0.43, 6.66, 19.37], [2.61, 3.09, 20.54], [2.61, 0.49, 20.54], [1.89, 5.36, 20.77], [0.29, 1.86, 21.51], [4.15, 5.51, 21.81], [2.63, 1.84, 22.59], [1.64, 4.07, 22.74], [2.01, 6.42, 23.2], [3.83, 3.27, 23.77], [4.15, 0.48, 23.6], [0.24, 5.46, 24.04], [0.63, 7.01, 25.95], [2.0, 4.52, 25.71], [1.65, 2.03, 25.75], [4.12, 5.13, 27.64], [2.0, 6.62, 28.05], [1.91, 1.76, 39.17], [4.09, 2.92, 39.18], [1.91, 4.13, 37.21], [1.91, 1.77, 35.02], [4.09, 2.93, 35.02], [1.91, 4.08, 32.8], [1.9, 1.78, 30.61], [4.09, 2.91, 30.39], [1.92, 4.23, 28.13], [4.09, 5.33, 39.17], [1.91, 6.49, 39.18], [4.1, 0.56, 37.21], [4.09, 5.34, 35.02], [1.91, 6.5, 35.02], [4.1, 0.61, 32.78], [4.09, 5.3, 30.85], [1.91, 6.51, 30.88], [4.16, 0.46, 28.09]], "relaxed_positions_A": [[2.8, 3.28, 6.9], [2.81, 0.3, 6.91], [2.0, 5.36, 7.38], [0.53, 1.8, 7.99], [4.03, 5.36, 8.13], [2.78, 1.79, 8.63], [1.82, 4.11, 9.14], [1.81, 6.61, 9.15], [3.98, 3.14, 10.37], [3.97, 0.44, 10.37], [0.25, 5.36, 10.68], [1.94, 1.79, 11.45], [2.5, 5.36, 11.59], [4.07, 1.79, 12.37], [0.43, 4.06, 12.59], [0.43, 6.66, 12.59], [2.61, 3.09, 13.76], [2.61, 0.49, 13.76], [1.89, 5.36, 13.99], [0.3, 1.79, 14.77], [4.07, 5.36, 14.97], [2.48, 1.79, 15.76], [1.76, 4.06, 15.98], [1.76, 6.66, 15.98], [3.94, 3.09, 17.15], [3.94, 0.49, 17.15], [0.3, 5.36, 17.38], [1.88, 1.79, 18.16], [2.48, 5.36, 18.36], [4.07, 1.79, 19.15], [0.43, 4.06, 19.37], [0.43, 6.66, 19.37], [2.61, 3.09, 20.54], [2.61, 0.49, 20.54], [1.89, 5.36, 20.77], [0.32, 1.86, 21.45], [4.12, 5.48, 21.77], [2.59, 1.83, 22.59], [1.6, 4.08, 22.72], [1.95, 6.44, 23.11], [3.79, 3.3, 23.74], [4.11, 0.46, 23.53], [0.23, 5.45, 24.04], [0.52, 7.09, 25.88], [1.96, 4.55, 25.61], [1.61, 2.03, 25.69], [4.18, 5.08, 27.5], [2.06, 6.6, 27.77], [1.97, 1.75, 39.2], [4.15, 2.91, 39.2], [1.97, 4.12, 37.24], [1.97, 1.76, 35.05], [4.15, 2.92, 35.05], [1.97, 4.08, 32.77], [1.97, 1.78, 30.46], [4.16, 2.91, 30.45], [1.99, 4.24, 28.08], [4.16, 5.33, 39.2], [1.97, 6.48, 39.2], [4.16, 0.55, 37.24], [4.15, 5.33, 35.05], [1.97, 6.49, 35.05], [4.15, 0.6, 32.77], [4.16, 5.32, 30.73], [1.97, 6.51, 30.79], [4.19, 0.42, 28.1]], "largest_force_eV_per_A": 0.062}, "notes_on_the_results": {"warnings": ["The joined cell has rearranged, moving an atom of F in BiF₃ by 3.2 Å, and another search could end elsewhere.", "The crystals have begun to react or mix, and the values include that. These atoms have lost at least half of their shortest bonds to their own crystal, and are bonded to the other: 1 Bi of BiF₃ (from F to La) and 2 F of BiF₃ (from Bi to La).", "The comparison with measurements had no search of the whole zone, and took every spin–orbit shift from r²SCAN, so it doesn't test how the edges of BiF₃ are found here."]}, "run_times": ["structure search with the learned potential PET-MAD and D3 (66 atoms): 215 s on 16 vCPUs (Intel Xeon).", "r²SCAN+rVV10 potentials and edges of a bulk crystal in our DFT code (16 atoms): 6 s on 16 vCPUs (AMD EPYC).", "HSE06 band edges of a bulk crystal in our DFT code (16 atoms): 12 s on 16 vCPUs (Intel Xeon).", "r²SCAN+rVV10 relaxation of a slab in our DFT code, 2 runs (48 to 66 atoms): 35 to 312 s each on 16 vCPUs (Intel Xeon).", "r²SCAN+rVV10 single point of a slab in our DFT code, 2 runs (48 to 66 atoms): 72 to 178 s each on 16 vCPUs (Intel Xeon).", "r²SCAN+rVV10 relaxation of a slab in our DFT code (18 atoms): 125 s on 16 vCPUs (AMD EPYC).", "r²SCAN+rVV10 single point of a slab in our DFT code (18 atoms): 74 s on 16 vCPUs (Intel Xeon).", "HSE06 band edges of BiF₃, at listed points and over the zone, in our DFT code (16 atoms): 13 s on 16 vCPUs (AMD EPYC).", "HSE06 band edges of BiF₃ over the zone, without and with spin–orbit coupling, each started from r²SCAN, in our DFT code (16 atoms): 72 s on 16 vCPUs (Intel Xeon)."]}